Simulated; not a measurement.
{"material": "F-43m CdTe(110) on P4₂/mnm MnF₂(100)", "family": "junctions of semiconductors and insulators", "design": {"substrate": "MnF2", "film": "CdTe", "fit": 1}, "method": "One abrupt interface between two stoichiometric slabs in vacuum, at 0 K, with the film strained to the substrate. Indices are on the axes of each space group's standard setting. Each crystal was relaxed beforehand in r²SCAN+rVV10 in VASP. The learned potential PET-MAD ranked its faces and endings, and with D3 chose the arrangement, and but for magnetic metals and some other magnets set the film's thinning and inner displacements and each slab's far face, which DFT holds as they are. r²SCAN+rVV10 in our DFT code (PAW, 480 eV, dipole correction) relaxed up to 6 Å on each side of the interface, and the same atoms of each slab alone, for up to three pairs of endings. The values are those of the pair with the highest work of separation less the cost of its two cuts, which is the potential's less what the bare slabs gain in DFT. Band edges are those of the unstrained bulk crystals in HSE06, plus any spin–orbit shift from r²SCAN in VASP, lined up by the atoms' potentials in each slab's middle, and followed to the interface along any field there.", "check_against_measurements": {"summary": "The valence offsets were compared with published measurements on 103 pairs, whatever face was measured, and the conduction offsets on 40, many of them derived from measured gaps. They were 0.91 and 0.93 eV off (root mean square). Half of the valence offsets were within 0.38 eV, but 19 missed by over 1 eV, and the worst by 3.9 eV. Sorted afterwards, those with a face that is said to be made neutral by a partly filled plane, or with a warning of a field, did no better than predicting no change, and those with a gap of over 6 eV were about 1.2 eV off. The work and the dipole are unchecked. About a fifth of the library was added after this comparison: most of its magnets, ordered alloys and semimetals, every crystal of over 24 atoms, and those with Pr, Nd or a noble gas.", "properties": {"valence offset": {"bar": "missed, with a mean error in a change of 0.92 eV, against a bar of 0.35 and 1.76 for predicting no change", "least_change_taken_as_resolved": "0.95 eV"}, "conduction offset": {"bar": "missed, with a mean error in a change of 0.70 eV, against a bar of 0.35 and 1.42 for predicting no change", "least_change_taken_as_resolved": "0.95 eV"}}}, "known_limit": "Our DFT code often warns that a k-mesh, which is shifted off Γ, lacks the crystal's symmetry. For 107 bulk crystals with that warning, the HSE06 gaps were within 0.1 eV of VASP's. Its effect on the slabs is untested.", "warnings": ["HSE06 can miss a magnet's gap by over 1 eV. It makes those of iron(III)'s and chromium(III)'s oxides too wide, and those of manganese(II)'s compounds too narrow.", "Nothing tests how far the two crystals would react in time, or whether this interface could be grown. Other faces, endings or oxygen contents can give very different values."], "substrate": {"formula": "MnF2", "space_group": "P4_2/mnm", "lattice_lengths_A": [4.835, 4.835, 3.29], "face": "(100)", "cells_in_the_ending": 1, "outer_planes_before_relaxing": "F, Mn at 0.9 Å, F at 1.9 Å, F at 2.4 Å", "on_the_relaxed_bare_face": "each element's outermost atom lies at a depth of 0.0 Å for F and 0.9 Å for Mn", "space_group_note": "The group is that without the spins. The cell was relaxed in a magnetic order of lower symmetry.", "hse06_gap_eV": 4.82, "r2scan_rvv10_gap_without_spin_orbit_coupling_eV": 2.88, "spin_orbit_coupling_included": false, "bare_ionisation_energy_eV": 7.56, "bare_electron_affinity_eV": 2.75}, "film": {"formula": "CdTe", "space_group": "F-43m", "lattice_lengths_A": [6.527, 6.527, 6.527], "face": "(110)", "cells_in_the_ending": 1, "outer_planes_before_relaxing": "CdTe, CdTe at 2.3 Å", "on_the_relaxed_bare_face": "each element's outermost atom lies at a depth of 0.0 Å for Te and 0.7 Å for Cd", "note": "The lattice lengths are the unstrained crystal's, and the bare levels the strained film's.", "hse06_gap_eV": 1.29, "r2scan_rvv10_gap_without_spin_orbit_coupling_eV": 1.17, "spin_orbit_coupling_included": true, "bare_ionisation_energy_eV": 5.47, "bare_electron_affinity_eV": 4.18}, "fit": "1 cell of CdTe(110) on 2 of MnF₂(100), with [1-10] along [010], in 31.8 Å² and 68 atoms; the film is strained by +4.8% and +0.8% in the plane and −2.0% along its normal", "values": {"valence_offset_eV": 1.77, "conduction_offset_eV": -1.75, "work_of_separation_J_per_m2": 0.49, "shortest_distance_across_A": 2.33, "interface_dipole_eV": -0.32, "alignment": "straddling (type I), with the lower conduction edge in CdTe and the higher valence edge in CdTe"}, "standard_errors": {}, "definitions": {"valence_offset_eV": "The film's valence edge less the substrate's.", "conduction_offset_eV": "The film's conduction edge less the substrate's.", "work_of_separation_J_per_m2": "The energy to part the interface into two relaxed slabs, with the film still strained.", "shortest_distance_across_A": "The shortest distance between an atom of the substrate and one of the film.", "interface_dipole_eV": "How far joining raises the film's levels against the substrate's, from where a common vacuum level puts them."}, "search": ["the learned potential PET-MAD, with D3's dispersion, relaxed 32 placings, and has a work of separation of 0.69 J/m² for this one", "MnF₂ ends, before relaxing and in one cell of its face, in F, Mn at 0.9 Å, F at 1.9 Å, F at 2.4 Å", "CdTe ends, before relaxing and in one cell of its face, in CdTe, CdTe at 2.3 Å", "the potential has no spin, and was given Zn in place of Mn", "in the search, magnetic MnF₂ kept its bulk's structure throughout"], "other_endings": [], "bonding": "shortest distance across 2.33 Å (Cd–F, the film's atom first); contacts within 1.17 times their covalent radii and 0.7 Å of both atoms' shortest: Cd–F 3.1 per nm² at 2.33 Å, Te–Mn 3.1 per nm² at 2.94 Å", "magnetism": ["bulk MnF₂ is antiferromagnetic, with 4.6 µB on Mn, which came lowest from 7 collinear starts in VASP's r²SCAN before it was relaxed, by 15 meV for each magnetic atom; longer and non-collinear orders weren't tried, and the real crystal's may differ", "in our DFT code's spheres, which differ from VASP's, its magnetic atoms nearest the interface have 4.1 µB on Mn, against 4.1 µB on Mn at the bare face; inside the slab they have 4.2 µB on Mn", "MnF₂'s cells are counted as magnetic ones, and its slab's moments needn't cancel", "with spins started as in the bulk, the joined cell has 0.0 µB, and its parts 0.0"], "moments_of_the_structures_atoms_bohr_magnetons": [-0.07, -4.18, -0.02, 0.02, 4.2, 0.03, -0.03, -4.2, -0.03, 0.03, 4.2, 0.03, -0.03, -4.2, -0.03, 0.03, 4.2, 0.03, -0.03, -4.19, -0.03, 0.02, 4.13, 0.08, -0.07, -4.18, -0.02, 0.02, 4.2, 0.03, -0.03, -4.2, -0.03, 0.03, 4.2, 0.03, -0.03, -4.2, -0.03, 0.03, 4.2, 0.03, -0.03, -4.21, -0.02, 0.02, 4.07, 0.06, 0.0, -0.0, 0.0, 0.0, 0.0, -0.0, 0.0, 0.0, 0.0, 0.0, 0.0, 0.0, 0.0, 0.0, 0.0, 0.0, 0.0, 0.0, 0.0, 0.01], "structure": {"cell_A": [[0.0, 4.835, 0.0], [-6.579, 0.0, 0.0], [0.0, 0.0, 56.0]], "symbols": "F Mn F F Mn F F Mn F F Mn F F Mn F F Mn F F Mn F F Mn F F Mn F F Mn F F Mn F F Mn F F Mn F F Mn F F Mn F F Mn F Cd Te Cd Te Cd Te Cd Te Cd Te Cd Te Cd Te Cd Te Cd Te Cd Te", "substrate_atoms": 48, "positions_from_the_learned_potential_A": [[-3.29, 1.47, 7.53], [-1.64, 2.42, 8.48], [-3.29, 3.37, 9.42], [-1.64, 0.95, 9.95], [-3.29, 4.84, 10.89], [-1.64, 3.89, 11.84], [-3.29, 1.47, 12.36], [-1.64, 2.42, 13.31], [-3.29, 3.37, 14.26], [-1.64, 0.95, 14.78], [-3.29, 4.84, 15.73], [-1.64, 3.89, 16.68], [-3.29, 1.47, 17.2], [-1.64, 2.42, 18.15], [-3.29, 3.37, 19.09], [-1.64, 0.95, 19.62], [-3.29, 0.0, 20.56], [-1.64, 3.89, 21.51], [-3.29, 1.47, 22.03], [-1.64, 2.42, 22.98], [-3.29, 3.37, 23.93], [-1.64, 0.95, 24.45], [-3.29, 0.0, 25.4], [-1.64, 3.89, 26.35], [0.0, 1.47, 7.53], [-4.93, 2.42, 8.48], [0.0, 3.37, 9.42], [-4.93, 0.95, 9.95], [0.0, 4.84, 10.89], [-4.93, 3.89, 11.84], [0.0, 1.47, 12.36], [-4.93, 2.42, 13.31], [0.0, 3.37, 14.26], [-4.93, 0.95, 14.78], [0.0, 4.84, 15.73], [-4.93, 3.89, 16.68], [0.0, 1.47, 17.2], [-4.93, 2.42, 18.15], [0.0, 3.37, 19.09], [-4.93, 0.95, 19.62], [0.0, 0.0, 20.56], [-4.93, 3.89, 21.51], [0.0, 1.47, 22.03], [-4.93, 2.42, 22.98], [0.0, 3.37, 23.93], [-4.93, 0.95, 24.45], [0.0, 0.0, 25.4], [-4.93, 3.89, 26.35], [-0.92, 1.28, 47.72], [-6.28, 3.7, 48.47], [-4.72, 3.69, 46.14], [-3.16, 1.28, 46.05], [-1.4, 1.26, 43.82], [-6.42, 3.68, 43.82], [-4.69, 3.68, 41.56], [-3.13, 1.26, 41.56], [-1.4, 1.26, 39.3], [-6.42, 3.68, 39.3], [-4.69, 3.68, 37.03], [-3.13, 1.26, 37.03], [-1.4, 1.26, 34.77], [-6.42, 3.68, 34.77], [-4.69, 3.68, 32.51], [-3.13, 1.26, 32.51], [-1.41, 1.22, 30.18], [-6.48, 3.66, 30.32], [-4.34, 3.77, 28.54], [-3.07, 1.35, 27.93]], "relaxed_positions_A": [[-3.29, 1.47, 7.53], [-1.64, 2.42, 8.48], [-3.29, 3.37, 9.42], [-1.64, 0.95, 9.95], [-3.29, 4.84, 10.89], [-1.64, 3.89, 11.84], [-3.29, 1.47, 12.36], [-1.64, 2.42, 13.31], [-3.29, 3.37, 14.26], [-1.64, 0.95, 14.78], [-3.29, 4.84, 15.73], [-1.64, 3.89, 16.68], [-3.29, 1.47, 17.2], [-1.64, 2.42, 18.15], [-3.29, 3.37, 19.09], [-1.64, 0.95, 19.62], [-3.29, 0.0, 20.56], [-1.65, 3.88, 21.5], [-3.29, 1.46, 22.05], [-1.65, 2.43, 22.98], [-3.3, 3.4, 23.91], [-1.63, 0.99, 24.47], [-3.25, -0.04, 25.46], [-1.58, 3.88, 26.2], [0.0, 1.47, 7.53], [-4.93, 2.42, 8.48], [0.0, 3.37, 9.42], [-4.93, 0.95, 9.95], [0.0, 4.84, 10.89], [-4.93, 3.89, 11.84], [0.0, 1.47, 12.36], [-4.93, 2.42, 13.31], [0.0, 3.37, 14.26], [-4.93, 0.95, 14.78], [0.0, 4.84, 15.73], [-4.93, 3.89, 16.68], [0.0, 1.47, 17.2], [-4.93, 2.42, 18.15], [0.0, 3.37, 19.09], [-4.93, 0.95, 19.62], [0.0, 0.0, 20.56], [-4.93, 3.87, 21.5], [0.0, 1.45, 22.05], [-4.92, 2.4, 22.98], [0.02, 3.39, 23.85], [-4.94, 0.98, 24.54], [-0.01, -0.05, 25.34], [-5.0, 3.91, 26.31], [-0.94, 1.3, 47.8], [-6.29, 3.71, 48.54], [-4.73, 3.71, 46.21], [-3.18, 1.29, 46.12], [-1.42, 1.28, 43.89], [-6.43, 3.69, 43.89], [-4.71, 3.69, 41.63], [-3.14, 1.28, 41.63], [-1.42, 1.28, 39.37], [-6.43, 3.69, 39.37], [-4.71, 3.69, 37.11], [-3.14, 1.28, 37.1], [-1.42, 1.28, 34.84], [-6.43, 3.69, 34.84], [-4.71, 3.69, 32.58], [-3.14, 1.28, 32.58], [-1.42, 1.25, 30.3], [-6.48, 3.68, 30.36], [-4.38, 3.79, 28.55], [-3.06, 1.38, 28.02]], "largest_force_eV_per_A": 0.06}, "run_times": ["structure search with the learned potential PET-MAD and D3 (68 atoms): 90 s on 16 vCPUs (AMD EPYC).", "r²SCAN+rVV10 potentials and edges of a bulk crystal in our DFT code, 2 runs (2 to 6 atoms): 4 to 6 s each on 16 vCPUs (AMD EPYC).", "HSE06 band edges of a bulk crystal in our DFT code, 2 runs (2 to 6 atoms): 9 to 20 s each on 16 vCPUs (AMD EPYC, Intel Xeon).", "r²SCAN+rVV10 relaxation of a slab in our DFT code, 3 runs (20 to 68 atoms): 22 to 525 s each on 16 vCPUs (AMD EPYC).", "r²SCAN+rVV10 single point of a slab in our DFT code, 3 runs (20 to 68 atoms): 30 to 159 s each on 16 vCPUs (AMD EPYC)."]}